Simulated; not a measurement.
{"subject": "Diffusion of N along the coincidence interface of Cu(111) with Ti-terminated TiN(111)", "series": ["Solutes and the host's own atoms diffusing along the coincidence interface of Cu(111) with Ti-terminated TiN(111), in which the moving element changes", "Diffusion of N along interfaces of Cu (fcc), in which the liner or cap changes"], "method": "Plane-wave PAW r²SCAN, at a cutoff of 510 eV, with no spin–orbit coupling, zero-point energy, tunnelling or entropy. The periodic cell has 147 sites and one defect, 8.8 Å from its images. Its size is fixed, as are the atoms at its second interface, 14.7 Å away through the Cu and 9.6 Å on the other side. The perfect crystal's cell has 108 sites, and meshes that are about as dense. A learned potential proposed the defect's forms and the hops between them, some of several atoms at once, from 4.5 Å into the Cu, where heights are negative, to 1.0 Å beyond the interface. The guest wasn't tried on the sites of the TiN or inside that, where it may lie lower. An optimiser of ours then relaxed on r²SCAN's forces the forms that might be lowest, and the forms and saddles of the lowest routes, aiming at 0.03 eV/Å, on 6 k-points and with a Gaussian smearing of 0.25 eV. Those runs had no spin. Hops in which atoms pass from site to site in a ring round the cell were left out. Each relaxed hop was traced from end to end, in steps that move no atom by more than about 1 Å, so a short one may have no points but its ends and its top. No frequencies were calculated. Each energy is a single point on 35 k-points, with a search for lower electronic states, extrapolated from a smearing of 0.15 eV. There the program solves a few k-points and interpolates to the rest, and the search's trials take a coarser mesh. The other methods are such single points on r²SCAN's deciding structures, on 35 k-points, scaled to their own volume of Cu: PBEsol (480 eV, lengths × 0.9964) and RPBE (480 eV, lengths × 1.0269). Lengths, charges and moments are r²SCAN's. A route is a chain of hops that carries N on without end, at least partly along the named direction, and its migration barrier is its highest point over that defect's lowest form. Each activation energy counts from the lowest state in its own cell, so where the interface binds the mover it can have a higher one than the crystal and still carry more. An activation energy adds the cost of forming that defect from the lowest state of N in the same cell, with the host's atoms taken from or given to the perfect crystal. N was made to travel only as an interstitial.", "known_errors": "In random cases without a gap, a second search, twice as hard and on another potential, changed the easiest direction's value by 0.03 eV on average (2% of the mean value), and by over 0.1 eV in 4 of 32, and the other direction's by 0.02 eV on average (1% of the mean value), and by over 0.1 eV in 3 of 32. In tests, mostly of metals' grain boundaries, a new search in a cell of about twice the area changed the easiest direction's value by 0.15 eV on average (8% of the mean value), and by over 0.1 eV in 7 of 12, and the other direction's by 0.13 eV on average (6% of the mean value), and by over 0.1 eV in 3 of 11. One ordered boundary or interface at 0 K isn't a real one, which is more disordered and has many routes.", "lab_check": "This sort missed its lab check, of activation energies along wires' interfaces. Differences between liners or caps were off by 0.39 eV, or 128% of their measured size. Real liners and caps are often amorphous, and ours are crystals.", "clean_interface": {"method": "r²SCAN", "surface_cells_of_wire_and_partner": [4, 3], "angle_between_their_shortest_lattice_vectors_deg": 30.0, "wire_strain_percent": 0, "partner_principal_strains_percent": [-2.4, -2.4], "wire_thickness_A": 14.7, "partner_thickness_A": 9.6, "wire_atoms_in_a_full_layer": 12, "wire_atoms_added_at_the_interface": 0, "wires_outer_layers": [{"atoms": 12, "spacing_from_the_partners_first_layer_A": 2.27}], "pairs_across_the_interface": {"Cu-N": {"shortest_A": 3.52}, "Cu-Ti": {"shortest_A": 2.5, "within_3.5_A": {"pairs_per_nm2": 54.2, "mean_A": 2.87}}}, "work_of_separation_J_m2": 3.65, "work_of_parting_one_layer_within_the_wire_J_m2": 3.0, "found_by": "learned potentials' searches over translations and the number of the wire's atoms, with the lowest forms relaxed in r²SCAN. The orientation and termination were chosen, and the interface was kept sharp."}, "in_the_perfect_crystal": [{"defect": "N on a site", "searched": {"PET-MAD": {"starts": 5, "forms": 1}, "r²SCAN": {"forms": 1}}, "forms": [{"form": "A", "N": {"neighbours_A": {"Cu": [1.88, 1.89, 1.89, 1.89, 1.98]}, "next_atom_beyond_those_A": 3.03, "Voronoi_volume_A3": 9.6, "from_the_nearest_Cu_site_A": 1.63, "Bader_charge_e": -1.16}, "over_the_lowest_form_eV": {"r²SCAN": 0.0}}], "lowest_form_over_the_lowest_state_of_N_here_eV": {"r²SCAN": 0.8, "PBEsol": 0.87, "RPBE": 0.69}}, {"defect": "N as an interstitial", "searched": {"PET-MAD": {"starts": 23, "forms": 2, "paths": 8}, "r²SCAN": {"forms": 2, "paths": 1, "further_tops_looked_at": 3}}, "forms": [{"form": "A", "N": {"neighbours_A": {"Cu": [1.91, 1.91, 1.91, 1.91, 1.91, 1.92]}, "next_atom_beyond_those_A": 3.14, "Voronoi_volume_A3": 7.0, "Bader_charge_e": -1.26}, "over_the_lowest_form_eV": {"r²SCAN": 0.0}}, {"form": "B", "N": {"neighbours_A": {"Cu": [1.81, 1.81, 1.81, 1.82]}, "next_atom_beyond_those_A": 2.98, "Voronoi_volume_A3": 8.7, "Bader_charge_e": -1.09}, "over_the_lowest_form_eV": {"r²SCAN": 1.08}}], "lowest_form_over_the_lowest_state_of_N_here_eV": {"r²SCAN": 0.0, "PBEsol": 0.0, "RPBE": 0.0}, "main_hops": [{"hop": 1, "between_forms": ["A", "B"], "atoms_that_move_A": [["N", 1.55]], "N_at_the_top": {"neighbours_A": {"Cu": [1.81, 1.81, 1.81, 1.82]}, "next_atom_beyond_those_A": 2.98, "Voronoi_volume_A3": 8.7, "Bader_charge_e": -1.09}, "top": "Its higher end, as no barrier was found between the two.", "top_over_its_two_ends_eV": {"r²SCAN": [1.08, 0.0]}, "top_over_the_lowest_form_eV": {"r²SCAN": 1.08}}], "lowest_route_in_any_direction": {"hops_in_a_repeat": 2, "repeat_A": 2.53, "highest_hop": 1, "migration_barrier_eV": {"r²SCAN": 1.08, "PBEsol": 1.08, "RPBE": 0.86}}}], "at_the_interface": [{"defect": "N on a site", "searched": {"PET-MAD": {"starts": 20, "forms": 6}, "r²SCAN": {"forms": 1}}, "forms": [{"form": "A", "N": {"height_A": -0.05, "neighbours_A": {"Cu": [1.91, 1.99], "Ti": [1.94, 2.03, 2.03]}, "next_atom_beyond_those_A": 2.87, "Voronoi_volume_A3": 10.2, "from_the_nearest_Cu_site_A": 1.83, "Bader_charge_e": -1.52}, "over_the_lowest_form_eV": {"r²SCAN": 0.0}}], "lowest_form_over_the_lowest_state_of_N_here_eV": {"r²SCAN": 0.69, "PBEsol": 0.84, "RPBE": 0.64}}, {"defect": "N as an interstitial", "searched": {"PET-MAD": {"starts": 65, "forms": 9, "paths": 33}, "r²SCAN": {"forms": 4, "paths": 4}}, "forms": [{"form": "A", "N": {"height_A": -0.05, "neighbours_A": {"Cu": [1.98, 1.98, 1.98], "Ti": [2.03, 2.03, 2.03]}, "next_atom_beyond_those_A": 2.9, "Voronoi_volume_A3": 8.3, "Bader_charge_e": -1.55}, "over_the_lowest_form_eV": {"r²SCAN": 0.0}}, {"form": "B", "N": {"height_A": -0.04, "neighbours_A": {"Cu": [1.98, 1.98, 1.98], "Ti": [2.02, 2.02, 2.02]}, "next_atom_beyond_those_A": 2.89, "Voronoi_volume_A3": 8.2, "Bader_charge_e": -1.55}, "over_the_lowest_form_eV": {"r²SCAN": 0.05}}, {"form": "C", "N": {"height_A": -0.08, "neighbours_A": {"Cu": [1.9, 1.97, 2.08], "Ti": [1.95, 2.05, 2.13]}, "next_atom_beyond_those_A": 2.51, "Voronoi_volume_A3": 8.3, "Bader_charge_e": -1.52}, "atoms_between_sites": ["Cu", "N"], "over_the_lowest_form_eV": {"r²SCAN": 0.67}}], "lowest_form_over_the_lowest_state_of_N_here_eV": {"r²SCAN": 0.0, "PBEsol": 0.0, "RPBE": 0.0}, "main_hops": [{"hop": 1, "between_forms": ["B", "C"], "atoms_that_move_A": [["N", 1.54]], "N_at_the_top": {"height_A": -0.12, "neighbours_A": {"Cu": [1.88, 1.93, 2.19], "Ti": [1.89, 1.98]}, "next_atom_beyond_those_A": 2.64, "Voronoi_volume_A3": 8.7}, "top_over_its_two_ends_eV": {"r²SCAN": [0.77, 0.15]}, "top_over_the_lowest_form_eV": {"r²SCAN": 0.82}}, {"hop": 2, "between_forms": ["A", "C"], "atoms_that_move_A": [["N", 1.89]], "N_at_the_top": {"height_A": -0.12, "neighbours_A": {"Cu": [1.87, 1.95, 2.14], "Ti": [1.89, 1.98]}, "next_atom_beyond_those_A": 2.62, "Voronoi_volume_A3": 8.6, "Bader_charge_e": -1.47}, "top_over_its_two_ends_eV": {"r²SCAN": [0.84, 0.17]}, "top_over_the_lowest_form_eV": {"r²SCAN": 0.84}}], "lowest_route_along_[-101]": {"hops_in_a_repeat": 4, "repeat_A": {"[-101]": 2.53, "[1-21]": 4.38}, "highest_hop": 2, "migration_barrier_eV": {"r²SCAN": 0.84, "PBEsol": 0.8, "RPBE": 0.7}}, "lowest_route_along_[1-21]": {"hops_in_a_repeat": 4, "repeat_A": {"[-101]": 2.53, "[1-21]": 4.38}, "highest_hop": 2, "migration_barrier_eV": {"r²SCAN": 0.84, "PBEsol": 0.8, "RPBE": 0.7}}}], "result": {"in the perfect crystal": {"carried_in_r²SCAN_by": "N as an interstitial", "activation_energy_eV": {"r²SCAN": 1.08, "PBEsol": 1.08, "RPBE": 0.86}}, "along [-101]": {"carried_in_r²SCAN_by": "N as an interstitial", "activation_energy_eV": {"r²SCAN": 0.84, "PBEsol": 0.8, "RPBE": 0.7}}, "along [1-21]": {"carried_in_r²SCAN_by": "N as an interstitial", "activation_energy_eV": {"r²SCAN": 0.84, "PBEsol": 0.8, "RPBE": 0.7}}, "segregation_energy_eV_negative_if_bound": {"r²SCAN": -3.12, "PBEsol": -3.01, "RPBE": -2.9}, "easiest_top_over_the_lowest_state_in_the_perfect_crystal_eV": {"r²SCAN": -2.28, "PBEsol": -2.21, "RPBE": -2.2}, "easiest_direction_less_the_perfect_crystal_eV": {"r²SCAN": -0.24, "PBEsol": -0.28, "RPBE": -0.16}, "agreement": "The methods agree on the sign. In r²SCAN, PBEsol and RPBE the activation energy is lower along the interface. They span 0.12 eV, or 43% of the largest.", "with_the_segregation_energy_counted": {"about": "That difference plus the segregation energy is the change in the activation energy of the flux of N, while it's dilute and in equilibrium with the perfect crystal. A strongly bound one soon fills its sites, and then gains less.", "easiest_direction_less_the_perfect_crystal_eV": {"r²SCAN": -3.36, "PBEsol": -3.29, "RPBE": -3.06}, "agreement": "The methods agree on the sign. In r²SCAN, PBEsol and RPBE that flux has a lower activation energy along the interface. They span 0.30 eV, or 9% of the largest."}, "log10_rates": {"about": "The common logarithm of (kT/h) exp(−E/kT), per second, with that activation energy as E. The prefactor is assumed, and entropies and correlation are left out, so it may be off by a few powers of ten.", "at_100_C": {"easiest direction": {"r²SCAN": 1.5, "PBEsol": 2.1, "RPBE": 3.4, "spread": 1.9}, "perfect crystal": {"r²SCAN": -1.7, "PBEsol": -1.7, "RPBE": 1.3, "spread": 3.0}}, "at_400_C": {"easiest direction": {"r²SCAN": 6.9, "PBEsol": 7.2, "RPBE": 7.9, "spread": 1.0}, "perfect crystal": {"r²SCAN": 5.1, "PBEsol": 5.1, "RPBE": 6.7, "spread": 1.6}}}}, "structures": {"of": "N as an interstitial, at the interface, relaxed in r²SCAN", "cell_A": [[7.5849, 4.3791, 0.0], [-7.5849, 4.3791, 0.0], [0.0, 0.0, 24.2582]], "interface_at_z_A": 12.13, "symbols": "Cu Cu Cu Cu N N N Ti Ti Ti Cu Cu Cu Cu N N N Ti Ti Ti Cu Cu Cu Cu N N N Ti Ti Ti Cu Cu Cu Cu Cu Cu Cu Cu Cu Cu Cu Cu Cu Cu Cu Cu Cu Cu Cu Cu Cu Cu Cu Cu Ti Ti Ti N N N Ti Ti Ti N N N Ti Ti Ti Cu Cu Cu Cu Cu Cu Cu Cu Cu Cu Cu Cu Cu Cu Cu Cu Cu Cu Cu Cu Cu Cu Cu Cu Ti Ti Ti N N N Ti Ti Ti N N N Ti Ti Ti Cu Cu Cu Cu Cu Cu Cu Cu Cu Cu Cu Cu Cu Cu Cu Cu Cu Cu Cu Cu Cu Cu Cu Cu Ti Ti Ti N N N Ti Ti Ti N N N Ti Ti Ti N", "lowest_form_A": [[0.97, 2.94, 22.84], [2.03, 0.63, 22.84], [4.56, 0.86, 22.84], [-1.7, 2.94, 22.77], [-1.7, 2.94, 19.38], [0.83, 1.48, 19.42], [3.36, 0.02, 19.42], [2.54, 1.51, 20.56], [-2.52, 4.37, 20.56], [-0.04, 2.94, 20.56], [-1.56, 7.32, 22.84], [-0.5, 5.01, 22.84], [2.03, 5.24, 22.84], [-4.22, 7.32, 22.77], [-4.22, 7.32, 19.38], [-1.7, 5.86, 19.42], [0.83, 4.4, 19.42], [0.01, 5.89, 20.56], [-5.05, 8.75, 20.56], [-2.57, 7.32, 20.56], [3.5, 7.32, 22.84], [4.56, 5.01, 22.84], [7.08, 5.24, 22.84], [0.83, 7.32, 22.77], [0.83, 7.32, 19.38], [3.36, 5.86, 19.42], [5.89, 4.4, 19.42], [5.06, 5.89, 20.56], [0.01, 8.75, 20.56], [2.49, 7.32, 20.56], [2.12, 2.19, 0.65], [3.36, 0.02, 0.65], [0.8, 0.01, 0.65], [-0.42, 2.24, 0.65], [3.37, 1.48, 2.71], [2.1, 3.66, 2.7], [-0.43, 3.67, 2.7], [0.84, 1.48, 2.7], [-0.42, 0.75, 4.76], [-1.69, 2.94, 4.76], [0.84, 2.94, 4.76], [2.1, 0.75, 4.76], [0.85, 0.01, 6.82], [-0.42, 2.2, 6.81], [2.1, 2.21, 6.81], [3.37, 0.02, 6.84], [-0.42, 3.63, 8.86], [0.84, 1.46, 8.86], [3.32, 1.49, 8.89], [2.13, 3.69, 8.86], [0.98, 2.84, 10.87], [2.06, 0.64, 10.97], [-0.49, 0.85, 10.96], [-1.72, 2.91, 11.03], [2.55, 1.47, 13.28], [-2.55, 4.37, 13.28], [-0.02, 2.98, 13.25], [-0.85, 1.46, 14.42], [1.67, 0.03, 14.43], [1.67, 2.93, 14.43], [3.36, 0.02, 15.65], [-1.7, 2.93, 15.65], [0.83, 1.47, 15.64], [-0.01, 0.02, 16.92], [-0.01, 2.94, 16.92], [2.52, 1.48, 16.92], [1.67, 2.94, 18.19], [-0.85, 1.48, 18.19], [1.68, 0.02, 18.19], [-0.41, 6.56, 0.65], [0.84, 4.4, 0.65], [-1.72, 4.39, 0.65], [-2.95, 6.62, 0.65], [0.84, 5.86, 2.7], [-0.44, 8.04, 2.71], [-2.96, 8.05, 2.71], [-1.7, 5.86, 2.7], [-2.96, 5.13, 4.77], [-4.22, 7.32, 4.76], [-1.7, 7.32, 4.76], [-0.43, 5.13, 4.75], [-1.68, 4.4, 6.81], [-2.97, 6.58, 6.82], [-0.43, 6.59, 6.81], [0.84, 4.4, 6.81], [-2.95, 8.02, 8.88], [-1.71, 5.87, 8.86], [0.81, 5.87, 8.86], [-0.41, 8.06, 8.88], [-1.57, 7.33, 10.96], [-0.58, 5.07, 10.87], [-3.02, 5.22, 10.97], [-4.18, 7.3, 11.03], [0.04, 5.85, 13.25], [-5.1, 8.74, 13.25], [-2.57, 7.32, 13.26], [-3.37, 5.86, 14.43], [-0.85, 4.41, 14.43], [-0.86, 7.32, 14.42], [0.84, 4.4, 15.66], [-4.21, 7.32, 15.65], [-1.69, 5.86, 15.64], [-2.53, 4.4, 16.92], [-2.54, 7.32, 16.92], [-0.01, 5.86, 16.92], [-0.86, 7.32, 18.19], [-3.38, 5.85, 18.18], [-0.85, 4.4, 18.19], [4.65, 6.57, 0.65], [5.89, 4.4, 0.65], [3.33, 4.39, 0.65], [2.11, 6.62, 0.65], [5.9, 5.86, 2.71], [4.62, 8.04, 2.71], [2.1, 8.05, 2.71], [3.36, 5.86, 2.7], [2.1, 5.13, 4.75], [0.83, 7.32, 4.76], [3.36, 7.32, 4.77], [4.63, 5.13, 4.76], [3.37, 4.4, 6.81], [2.1, 6.58, 6.81], [4.63, 6.6, 6.82], [5.9, 4.4, 6.82], [2.12, 8.0, 8.9], [3.39, 5.87, 8.86], [5.87, 5.86, 8.88], [4.66, 8.08, 8.9], [3.48, 7.33, 10.97], [4.58, 5.02, 10.96], [2.13, 5.3, 10.87], [0.83, 7.36, 11.03], [5.07, 5.88, 13.26], [0.01, 8.74, 13.26], [2.51, 7.34, 13.28], [1.69, 5.85, 14.43], [4.22, 4.4, 14.42], [4.2, 7.31, 14.43], [5.89, 4.4, 15.64], [0.83, 7.32, 15.65], [3.37, 5.86, 15.64], [2.52, 4.4, 16.92], [2.52, 7.31, 16.92], [5.05, 5.86, 16.92], [4.2, 7.32, 18.19], [1.68, 5.85, 18.19], [4.21, 4.4, 18.18], [0.84, 4.4, 12.08]], "top_of_the_easiest_route_A": [[0.97, 2.94, 22.84], [2.03, 0.63, 22.84], [4.56, 0.86, 22.84], [-1.7, 2.94, 22.77], [-1.7, 2.94, 19.38], [0.83, 1.48, 19.42], [3.36, 0.02, 19.42], [2.54, 1.51, 20.56], [-2.52, 4.37, 20.56], [-0.04, 2.94, 20.56], [-1.56, 7.32, 22.84], [-0.5, 5.01, 22.84], [2.03, 5.24, 22.84], [-4.22, 7.32, 22.77], [-4.22, 7.32, 19.38], [-1.7, 5.86, 19.42], [0.83, 4.4, 19.42], [0.01, 5.89, 20.56], [-5.05, 8.75, 20.56], [-2.57, 7.32, 20.56], [3.5, 7.32, 22.84], [4.56, 5.01, 22.84], [7.08, 5.24, 22.84], [0.83, 7.32, 22.77], [0.83, 7.32, 19.38], [3.36, 5.86, 19.42], [5.89, 4.4, 19.42], [5.06, 5.89, 20.56], [0.01, 8.75, 20.56], [2.49, 7.32, 20.56], [2.16, 2.15, 0.64], [3.4, -0.02, 0.65], [0.84, -0.03, 0.65], [-0.38, 2.2, 0.65], [3.44, 1.41, 2.7], [2.17, 3.6, 2.69], [-0.36, 3.61, 2.7], [0.91, 1.41, 2.7], [-0.32, 0.65, 4.76], [-1.58, 2.85, 4.74], [0.94, 2.84, 4.74], [2.21, 0.64, 4.75], [0.98, -0.12, 6.81], [-0.28, 2.08, 6.81], [2.24, 2.08, 6.78], [3.51, -0.11, 6.84], [-0.24, 3.49, 8.87], [1.03, 1.31, 8.84], [3.5, 1.34, 8.88], [2.28, 3.5, 8.81], [1.14, 2.68, 10.94], [2.28, 0.44, 10.99], [-0.23, 0.66, 10.89], [-1.5, 2.75, 11.04], [2.51, 1.51, 13.26], [-2.55, 4.36, 13.26], [-0.03, 2.96, 13.26], [-0.86, 1.48, 14.4], [1.67, 0.03, 14.41], [1.66, 2.96, 14.43], [3.35, 0.03, 15.64], [-1.7, 2.95, 15.64], [0.82, 1.48, 15.64], [-0.02, 0.03, 16.92], [-0.02, 2.94, 16.92], [2.51, 1.48, 16.91], [1.67, 2.94, 18.19], [-0.85, 1.48, 18.18], [1.68, 0.03, 18.19], [-0.37, 6.53, 0.64], [0.87, 4.36, 0.64], [-1.69, 4.35, 0.64], [-2.91, 6.58, 0.65], [0.91, 5.79, 2.7], [-0.36, 7.98, 2.7], [-2.88, 7.99, 2.7], [-1.62, 5.79, 2.7], [-2.85, 5.03, 4.76], [-4.11, 7.22, 4.75], [-1.59, 7.22, 4.76], [-0.32, 5.04, 4.75], [-1.54, 4.28, 6.81], [-2.82, 6.46, 6.82], [-0.29, 6.47, 6.8], [0.98, 4.27, 6.79], [-2.79, 7.87, 8.9], [-1.52, 5.72, 8.86], [0.99, 5.71, 8.83], [-0.25, 7.9, 8.88], [-1.41, 7.15, 11.0], [-0.36, 4.84, 10.9], [-2.82, 5.1, 10.9], [-4.04, 7.16, 11.05], [-0.02, 5.88, 13.32], [-5.1, 8.78, 13.24], [-2.57, 7.33, 13.28], [-3.39, 5.86, 14.41], [-0.87, 4.4, 14.43], [-0.88, 7.35, 14.46], [0.82, 4.4, 15.67], [-4.23, 7.33, 15.64], [-1.72, 5.87, 15.65], [-2.55, 4.4, 16.91], [-2.55, 7.33, 16.92], [-0.02, 5.86, 16.93], [-0.86, 7.32, 18.19], [-3.38, 5.86, 18.19], [-0.86, 4.4, 18.19], [4.69, 6.53, 0.64], [5.93, 4.36, 0.65], [3.37, 4.35, 0.64], [2.15, 6.58, 0.64], [5.97, 5.79, 2.7], [4.7, 7.98, 2.7], [2.17, 7.98, 2.7], [3.44, 5.79, 2.69], [2.21, 5.03, 4.74], [0.94, 7.22, 4.75], [3.47, 7.22, 4.75], [4.74, 5.04, 4.75], [3.52, 4.27, 6.79], [2.25, 6.46, 6.79], [4.8, 6.49, 6.78], [6.03, 4.27, 6.83], [2.28, 7.85, 8.9], [3.62, 5.74, 8.78], [6.07, 5.72, 8.86], [4.83, 7.93, 8.88], [3.7, 7.16, 10.99], [4.89, 4.86, 10.97], [2.49, 5.03, 10.68], [1.01, 7.14, 11.01], [5.03, 5.89, 13.27], [-0.02, 8.74, 13.27], [2.48, 7.3, 13.27], [1.67, 5.87, 14.52], [4.2, 4.42, 14.43], [4.18, 7.32, 14.43], [5.88, 4.42, 15.65], [0.82, 7.35, 15.68], [3.37, 5.86, 15.66], [2.52, 4.4, 16.92], [2.51, 7.32, 16.92], [5.04, 5.87, 16.92], [4.2, 7.32, 18.19], [1.68, 5.86, 18.19], [4.2, 4.4, 18.19], [1.19, 5.25, 12.01]]}, "run_times": ["search for forms and paths on the learned potential PET-MAD, 15 runs (108 to 148 atoms): 2 to 440 s each on 8 vCPUs (AMD EPYC, Intel Xeon).", "search for forms and paths on the learned potential PET-MAD (148 atoms): 892 s on 16 vCPUs (Intel Xeon).", "force constants on the learned potential PET-MAD, from which DFT's optimiser starts, 8 runs (147 to 148 atoms): 49 to 96 s each on 8 vCPUs (AMD EPYC, Intel Xeon).", "r²SCAN relaxations of forms, paths and saddles in the DFT code, 9 runs (147 to 148 atoms): 16 to 77 s each on one H100.", "r²SCAN single point, with a search for lower electronic states, in the DFT code, 10 runs (108 to 148 atoms): 39 to 62 s each on one H100.", "PBEsol stresses of the perfect crystal, for its lattice, in the DFT code (1 atoms): 4 s on 16 vCPUs (AMD EPYC).", "PBEsol single point, with a search for lower electronic states, in the DFT code, 9 runs (108 to 148 atoms): 23 to 39 s each on one H100.", "RPBE stresses of the perfect crystal, for its lattice, in the DFT code (1 atoms): 5 s on 16 vCPUs (AMD EPYC).", "RPBE single point, with a search for lower electronic states, in the DFT code, 9 runs (108 to 148 atoms): 25 to 38 s each on one H100.", "r²SCAN single point, with a search for lower electronic states, in the DFT code (147 atoms): 46 s on one H200.", "PBEsol single point, with a search for lower electronic states, in the DFT code (147 atoms): 26 s on one H200.", "RPBE single point, with a search for lower electronic states, in the DFT code (147 atoms): 28 s on one H200.", "r²SCAN relaxations of forms, paths and saddles in the DFT code, 5 runs (108 to 109 atoms): 190 to 2,265 s each on 8 vCPUs (AMD EPYC 9755).", "r²SCAN single point, with a search for lower electronic states, in the DFT code (108 atoms): 481 s on 16 vCPUs (AMD EPYC)."]}